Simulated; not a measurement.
{"formula": "HfNi4Al8", "space_group": "I4/mmm", "property": "orbital make-up of the electronic states", "method": {"name": "r²SCAN, with Löwdin's projections of the states", "program": "our DFT code", "known_error": "In our tests on 61 crystals, our DFT code and VASP agreed within 0.05 eV on a centre and 1 point on a share nine times in ten, but another choice of orbitals often changes a share by 10 to 60% of itself, and typically moves a centre by 0.1 eV, or by 0.3 for an early metal's d and 0.7 for a metal's p."}, "notes": ["Our DFT code projects the states on free atoms' orbitals, made orthogonal by Löwdin's method, and our own script averages over energy, so counts and shares are approximate.", "A shell's centre is the mean energy of the middle 80% of its filled states, over all its element's atoms, and its marks are the means around their 10% and 90% points. Its count includes its share of the bonds, so a formally empty shell has one too.", "Energies are from the Fermi level, and states are counted down to −12 eV, or −17 for Hf 5d and Al 3p. A shell may have gaps between its marks, so its centre is a mean and needn't be a level. Weight in a distant band can pull a mark far out, and the centre too.", "Densities of states are of both spins, and are converged to about 5%, except beside narrow peaks and in dips. Those at the Fermi level are averaged over about 0.1 eV, so beside a steep edge they take in its tail.", "The rest of the states lies in shells that aren't named, such as most elements' outer s, or in no orbital, as between the atoms. Most metals' empty p shells aren't projected on, so their neighbours' counts and shares take in part of that weight.", "These states are calculated without spin–orbit coupling, which would split Hf 5d."], "structure": {"cell": {"a": 8.415, "c": 5.011}, "sites": [["Hf", "2a", 0, 0, 0], ["Ni", "8f", 0.25, 0.25, 0.25], ["Al", "8i", 0.3402, 0, 0], ["Al", "8j", 0.2817, 0.5, 0]], "relaxed_in": "r²SCAN", "starting_structure": "a guess, made by putting other elements into another crystal's structure, and relaxing or resizing it with learned potentials"}, "values": {"filled_shells": {"Hf 5d": {"electrons_per_atom": 3.3, "centre_eV": -2.56, "lower_mark_eV": -6.2, "upper_mark_eV": -0.4}, "Ni 3d": {"electrons_per_atom": 8.9, "centre_eV": -2.51, "lower_mark_eV": -4.1, "upper_mark_eV": -1.2}, "Al 3p": {"electrons_per_atom": 2.3, "centre_eV": -4.33, "lower_mark_eV": -8.5, "upper_mark_eV": -1.1}}, "states_at_the_fermi_level_per_eV_per_atom": 0.43, "mean_states_per_eV_per_atom_in_ranges_from_the_fermi_level": {"−1.5 to 0 eV": 0.52, "−0.3 to 0 eV": 0.43, "0 to 0.3 eV": 0.35, "0 to 1.5 eV": 0.3}, "shares_at_the_fermi_level_percent": {"Ni 3d": 35, "Al 3p": 29, "Hf 5d": 23, "the rest": 13}, "states_at_the_fermi_level_per_eV_per_atom_of_its_element": {"Hf 5d": 1.27, "Ni 3d": 0.49, "Al 3p": 0.2}}, "ground_state": {"method": "r²SCAN", "program": "our DFT code", "energy_above_hull_meV_per_atom": 33, "magnetic_order": "none"}, "notes_on_the_results": {"notes": ["Within 1.5 eV of the Fermi level the density of states, per eV and atom and averaged over about 0.1 eV, is highest (1.43) at the lower end of that range. Within 1.5 eV of the Fermi level it is lowest (0.24) at +0.65 eV."]}, "run_times": {"this_property": ["Our DFT code, r²SCAN single point with density of states (13 atoms, 8×8×8 k-mesh, 15×15×15 k-mesh for the density of states): 25 s on 16 vCPUs (AMD EPYC)."]}}